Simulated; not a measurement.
{"series": "Reactions of MoCl5 in the gas: abstraction at Mo–Cl", "what_changes": "the other molecule", "about": "These values are gathered from the members' own records, and the series may have further members that aren't given here. A pair of members is compared in the methods that have both. The methods disagree on it if two put it in opposite orders, each by more than any stated margin, and it's otherwise too close to tell if one is within that margin. Signs are counted likewise. A percentage is null where the mean size is within the margin. Agreement between methods doesn't show that they're right.", "quantities": [{"quantity": "the reaction's enthalpy at 298 K, in kJ/mol", "methods_and_checks": ["Single points in def2-TZVPD in PySCF, on ωB97X-D3(BJ) structures (or in a few cases ωB97X-V's) that the learned potential OrbMol-v2 proposed, with harmonic thermal terms. Each is one reaction of free molecules in the gas, which was listed by rule, and the pair may react faster in another way. Against measurements on small molecules, ωB97M-V missed three of our five marks. Its reaction enthalpies are off by 7 kJ/mol on average (8%) in 27 cases with no transition metal, which passed, and by 20 (24%) in 14 with one, which missed. Its 16 rates of abstraction are off threefold on average, which passed. Its 12 other rates are off twentyfold, and their changes between like cases by 106%, which missed. The worst are its only two of transition metals: Ti(NMe2)4 with NH3 is ten million times too slow, for no known reason, and Fe(CO)4 with H2, which changes spin, 20,000 times too fast. Its 20 activation energies are off by 7 kJ/mol (42%), which missed. In that order CCSD(T), which lacks that Ti case, is off by 6%, 16%, elevenfold, eightfold and 21%. Four more cases have no calculated rate. Nearly all the rates are of silanes and germanes, and none is of Mo, W, Ru, Rh or Ir, nor of an exchange between centres, a silylation, an addition to an oxo or a transfer of O."], "members": [{"member": "MoCl5 + CH3 → MoCl4 + CH3Cl (MoCl4 as a triplet)", "note": "Its own record has doubts.", "ωB97M-V": -196.1, "PW6B95-D3(BJ)": -174.7, "PBE0-D3(BJ)": -171.8, "r²SCAN-D4": -133.0}, {"member": "MoCl5 + GeH3 → MoCl4 + GeH3Cl (MoCl4 as a triplet)", "ωB97M-V": -249.2, "PW6B95-D3(BJ)": -229.0, "PBE0-D3(BJ)": -226.1, "r²SCAN-D4": -199.0}, {"member": "MoCl5 + H → MoCl4 + HCl (MoCl4 as a triplet)", "ωB97M-V": -272.4, "PW6B95-D3(BJ)": -248.6, "PBE0-D3(BJ)": -243.8, "r²SCAN-D4": -224.1}, {"member": "MoCl5 + SiCl3 → MoCl4 + SiCl4 (MoCl4 as a triplet)", "ωB97M-V": -305.4, "PW6B95-D3(BJ)": -270.0, "PBE0-D3(BJ)": -267.4, "r²SCAN-D4": -241.2}, {"member": "MoCl5 + SiH3 → MoCl4 + SiH3Cl (MoCl4 as a triplet)", "ωB97M-V": -302.8, "PW6B95-D3(BJ)": -274.6, "PBE0-D3(BJ)": -268.0, "r²SCAN-D4": -241.4}], "agreement": {"margin": 4.0, "all methods": {"on_each_member's_sign": {"agree": 5, "disagree": 0}, "on_each_pair's_order": {"agree": 9, "disagree": 0, "too_close_to_tell": 1}}, "PW6B95-D3(BJ) against ωB97M-V": {"on_each_member's_sign": {"agree": 5, "disagree": 0}, "on_each_pair's_order": {"agree": 9, "disagree": 0, "too_close_to_tell": 1}, "mean_difference": 25.8, "mean_absolute_difference_as_percent_of_the_mean_size": 9.7, "mean_absolute_difference_in_changes_between_members_as_percent_of_their_mean_size": 13.7}, "PBE0-D3(BJ) against ωB97M-V": {"on_each_member's_sign": {"agree": 5, "disagree": 0}, "on_each_pair's_order": {"agree": 9, "disagree": 0, "too_close_to_tell": 1}, "mean_difference": 29.8, "mean_absolute_difference_as_percent_of_the_mean_size": 11.2, "mean_absolute_difference_in_changes_between_members_as_percent_of_their_mean_size": 14.8}, "r²SCAN-D4 against ωB97M-V": {"on_each_member's_sign": {"agree": 5, "disagree": 0}, "on_each_pair's_order": {"agree": 9, "disagree": 0, "too_close_to_tell": 1}, "mean_difference": 57.4, "mean_absolute_difference_as_percent_of_the_mean_size": 21.7, "mean_absolute_difference_in_changes_between_members_as_percent_of_their_mean_size": 16.4}}}, {"quantity": "the enthalpy of the fastest path's highest saddle over the free reactants at 298 K, in kJ/mol", "methods_and_checks": ["Single points in def2-TZVPD in PySCF, on ωB97X-D3(BJ) structures (or in a few cases ωB97X-V's) that the learned potential OrbMol-v2 proposed, with harmonic thermal terms. Each is one reaction of free molecules in the gas, which was listed by rule, and the pair may react faster in another way. Against measurements on small molecules, ωB97M-V missed three of our five marks. Its reaction enthalpies are off by 7 kJ/mol on average (8%) in 27 cases with no transition metal, which passed, and by 20 (24%) in 14 with one, which missed. Its 16 rates of abstraction are off threefold on average, which passed. Its 12 other rates are off twentyfold, and their changes between like cases by 106%, which missed. The worst are its only two of transition metals: Ti(NMe2)4 with NH3 is ten million times too slow, for no known reason, and Fe(CO)4 with H2, which changes spin, 20,000 times too fast. Its 20 activation energies are off by 7 kJ/mol (42%), which missed. In that order CCSD(T), which lacks that Ti case, is off by 6%, 16%, elevenfold, eightfold and 21%. Four more cases have no calculated rate. Nearly all the rates are of silanes and germanes, and none is of Mo, W, Ru, Rh or Ir, nor of an exchange between centres, a silylation, an addition to an oxo or a transfer of O."], "members": [{"member": "MoCl5 + CH3 → MoCl4 + CH3Cl (MoCl4 as a triplet)", "note": "Its own record has doubts.", "ωB97M-V": -2.7, "PW6B95-D3(BJ)": -10.5, "PBE0-D3(BJ)": -4.0, "r²SCAN-D4": 4.0}, {"member": "MoCl5 + H → MoCl4 + HCl (MoCl4 as a triplet)", "ωB97M-V": 2.2, "PW6B95-D3(BJ)": -6.9, "PBE0-D3(BJ)": -9.2, "r²SCAN-D4": -19.0}], "agreement": {"margin": 4.0, "all methods": {"on_each_member's_sign": {"agree": 0, "disagree": 0, "too_close_to_tell": 2}, "on_each_pair's_order": {"agree": 0, "disagree": 1}}, "PW6B95-D3(BJ) against ωB97M-V": {"on_each_member's_sign": {"agree": 0, "disagree": 0, "too_close_to_tell": 2}, "on_each_pair's_order": {"agree": 0, "disagree": 0, "too_close_to_tell": 1}, "mean_difference": -8.45, "mean_absolute_difference_as_percent_of_the_mean_size": null, "mean_absolute_difference_in_changes_between_members_as_percent_of_their_mean_size": 26.5}, "PBE0-D3(BJ) against ωB97M-V": {"on_each_member's_sign": {"agree": 0, "disagree": 0, "too_close_to_tell": 2}, "on_each_pair's_order": {"agree": 0, "disagree": 1}, "mean_difference": -6.35, "mean_absolute_difference_as_percent_of_the_mean_size": null, "mean_absolute_difference_in_changes_between_members_as_percent_of_their_mean_size": 206.1}, "r²SCAN-D4 against ωB97M-V": {"on_each_member's_sign": {"agree": 0, "disagree": 0, "too_close_to_tell": 2}, "on_each_pair's_order": {"agree": 0, "disagree": 1}, "mean_difference": -7.25, "mean_absolute_difference_as_percent_of_the_mean_size": null, "mean_absolute_difference_in_changes_between_members_as_percent_of_their_mean_size": 569.4}}}]}